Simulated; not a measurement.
{"series": "Local modes of Si on a site of Ga paired with another defect, in β-Ga₂O₃", "what_changes": "the partner, with the pair's charge", "about": "These values are gathered from the members' own records, and the series may have further members that aren't given here. A pair of members is compared in the methods that have both. The methods disagree on it if two put it in opposite orders, each by more than any stated margin, and it's otherwise too close to tell if one is within that margin. Signs are counted likewise. A percentage is null where the mean size is within the margin. Agreement between methods doesn't show that they're right.", "quantities": [{"quantity": "the harmonic wavenumber of the highest local vibrational mode of the defect's light atoms and their neighbours, in cm⁻¹", "methods_and_checks": ["Plane-wave PAW DFT in VASP, by finite displacements, in cells of 64 to 224 sites. Each method relaxes the defect itself, on one fixed lattice. A mode counts as local only outside the host's phonon bands, so a defect with none may still vibrate faster than one whose mode lies in a gap between them. Another method's value is for the mode that is highest in r²SCAN, though it may not be that method's own highest. It's r²SCAN's value times their ratio, which may be from a smaller cell or fewer k-points. A small v is a vacancy. For modes of heavier atoms, r²SCAN passed a check against 45 measured lines in semiconductors, with none in an oxide. It found no mode for one. Its harmonic values of the rest were 2.0% off on average and 9% at worst, and its changes between defects in one host were 8% off, with the right sign in 269 of the 270 that were over 3%. HSE06 was about 2% off, and PBEsol and RPBE 3 to 4% too low."], "members": [{"member": "Si_Ga–v_Ga(-2)", "note": "In r²SCAN no such mode was found."}, {"member": "Li_Ga–Si_Ga(+1)", "note": "In r²SCAN it lies 21% above the host's phonon bands. The light atom with the largest share is Si (37%), which is nearest to O at 1.60 Å and O at 1.66 Å.", "r²SCAN": 980.0, "HSE06": 990.0, "PBEsol": 951.0, "RPBE": 960.0}, {"member": "Li_Ga–Si_Ga(-1)", "note": "In r²SCAN it lies 20% above the host's phonon bands. The light atom with the largest share is Si (38%), which is nearest to O at 1.61 Å and O at 1.65 Å.", "r²SCAN": 974.0, "HSE06": 986.0, "PBEsol": 951.0, "RPBE": 950.0}, {"member": "Li_Ga–Si_Ga(0)", "note": "In r²SCAN it lies 22% above the host's phonon bands. The light atom with the largest share is Si (38%), which is nearest to O at 1.60 Å and O at 1.66 Å.", "r²SCAN": 985.0, "HSE06": 995.0, "PBEsol": 957.0, "RPBE": 966.0}, {"member": "Be_Ga–Si_Ga(0)", "note": "In r²SCAN it lies 12% above the host's phonon bands. The light atom with the largest share is Si (41%), which is nearest to O at 1.64 Å and O at 1.65 Å.", "r²SCAN": 904.0, "HSE06": 912.0, "PBEsol": 882.0, "RPBE": 892.0}, {"member": "Mg_Ga–Si_Ga(0)", "note": "In r²SCAN it lies 15% above the host's phonon bands. The light atom with the largest share is Si (39%), which is nearest to O at 1.63 Å and O at 1.65 Å.", "r²SCAN": 931.0, "HSE06": 940.0, "PBEsol": 909.0, "RPBE": 915.0}, {"member": "Al_Ga–Si_Ga(+1)", "note": "In r²SCAN it lies 10% above the host's phonon bands. The light atom with the largest share is Si (36%), which is nearest to O at 1.65 Å and O at 1.65 Å.", "r²SCAN": 892.0, "HSE06": 903.0, "PBEsol": 870.0, "RPBE": 883.0}, {"member": "Ca_Ga–Si_Ga(0)", "note": "In r²SCAN it lies 22% above the host's phonon bands. The light atom with the largest share is Si (34%), which is nearest to O at 1.61 Å and O at 1.65 Å.", "r²SCAN": 983.0, "HSE06": 989.0, "PBEsol": 958.0, "RPBE": 967.0}, {"member": "Si_Ga–Ti_Ga(+1)", "note": "In r²SCAN it lies 10% above the host's phonon bands. The light atom with the largest share is Si (41%), which is nearest to O at 1.65 Å and O at 1.65 Å.", "r²SCAN": 893.0, "HSE06": 904.0, "PBEsol": 872.0, "RPBE": 880.0}, {"member": "Fe_Ga–Si_Ga(0)", "note": "In r²SCAN it lies 14% above the host's phonon bands. The light atom with the largest share is Si (39%), which is nearest to O at 1.63 Å and O at 1.65 Å.", "r²SCAN": 919.0, "PBEsol": 888.0, "RPBE": 899.0}, {"member": "Si_Ga–Zn_Ga(+1)", "note": "In r²SCAN it lies 15% above the host's phonon bands. The light atom with the largest share is Si (39%), which is nearest to O at 1.62 Å and O at 1.65 Å.", "r²SCAN": 929.0, "HSE06": 940.0, "PBEsol": 898.0, "RPBE": 909.0}, {"member": "Si_Ga–Zn_Ga(0)", "note": "In r²SCAN it lies 16% above the host's phonon bands. The light atom with the largest share is Si (38%), which is nearest to O at 1.62 Å and O at 1.65 Å.", "r²SCAN": 936.0, "HSE06": 944.0, "PBEsol": 914.0, "RPBE": 925.0}, {"member": "In_Ga–Si_Ga(+1)", "note": "In r²SCAN it lies 12% above the host's phonon bands. The light atom with the largest share is Si (37%), which is nearest to O at 1.64 Å and O at 1.64 Å.", "r²SCAN": 909.0, "HSE06": 914.0, "PBEsol": 885.0, "RPBE": 896.0}], "agreement": {"margin": 10.0, "all methods": {"on_each_member's_sign": {"agree": 12, "disagree": 0}, "on_each_pair's_order": {"agree": 49, "disagree": 0, "too_close_to_tell": 17}}, "PBEsol against r²SCAN": {"on_each_member's_sign": {"agree": 12, "disagree": 0}, "on_each_pair's_order": {"agree": 51, "disagree": 0, "too_close_to_tell": 15}, "mean_difference": -25.0, "mean_absolute_difference_as_percent_of_the_mean_size": 2.7, "mean_absolute_difference_in_changes_between_members_as_percent_of_their_mean_size": 10.2}, "RPBE against r²SCAN": {"on_each_member's_sign": {"agree": 12, "disagree": 0}, "on_each_pair's_order": {"agree": 52, "disagree": 0, "too_close_to_tell": 14}, "mean_difference": -16.1, "mean_absolute_difference_as_percent_of_the_mean_size": 1.7, "mean_absolute_difference_in_changes_between_members_as_percent_of_their_mean_size": 12.9}, "HSE06 against r²SCAN": {"on_each_member's_sign": {"agree": 11, "disagree": 0}, "on_each_pair's_order": {"agree": 41, "disagree": 0, "too_close_to_tell": 14}, "mean_difference": 9.18, "mean_absolute_difference_as_percent_of_the_mean_size": 1.0, "mean_absolute_difference_in_changes_between_members_as_percent_of_their_mean_size": 6.0}}}]}